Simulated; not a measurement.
{"material": "P4₂/mnm RuO₂(110) on Pm-3m CsHgF₃(100)", "family": "metals on semiconductors and insulators", "design": {"substrate": "CsHgF3", "film": "RuO2", "fit": 1}, "method": "One abrupt interface between two stoichiometric slabs in vacuum, at 0 K, with the film strained to the substrate. Indices are on the axes of each space group's standard setting. Each crystal was relaxed beforehand in r²SCAN+rVV10 in VASP. The learned potential PET-MAD ranked its faces and endings, and with D3 chose the arrangement, and but for magnetic metals and some other magnets set the film's thinning and inner displacements and each slab's far face, which DFT holds as they are. r²SCAN+rVV10 in our DFT code (PAW, 480 eV, dipole correction) relaxed up to 6 Å on each side of the interface, and the same atoms of each slab alone, for up to three pairs of endings. The values are those of the pair with the highest work of separation less the cost of its two cuts, which is the potential's less what the bare slabs gain in DFT. Band edges are those of the unstrained bulk crystals in HSE06, plus any spin–orbit shift from r²SCAN in VASP, lined up by the atoms' potentials in each slab's middle, and followed to the interface along any field there.", "check_against_measurements": {"summary": "The barriers were compared with published measurements on 249 pairs, whatever face was measured and with a pair's two barriers related by its measured gap, and were 0.45 eV off for electrons and 0.53 for holes (root mean square), with the largest misses on wide gaps. Their differences between two substrates under one metal beat predicting none, though for electrons only narrowly without the gaps of over 5 eV, but those between two metals on one substrate didn't: they were 0.44 eV off against 0.38, though 70% of those measured at 0.2 eV or more had the right sign. The works were compared with those of 62 pairs, mostly from liquid drops on ceramics or glass and then raised by 28% (the median by which the solid metals' calculated surface energies exceed their liquids' measured surface tensions), and were 0.76 J/m² too high on average, most of all on nitrides, SiC and diamond, and their differences were worse than predicting none (1.04 against 0.54 J/m²). The dipole is unchecked. Where two metals' barriers were calculated to differ by 0.65 eV or more, the measured difference was typically a third of that, so a ranking of metals is the calculation's, and may not hold in real contacts. The 25 electron barriers that were calculated at 0.6 eV or less, with 1.5 eV or more for holes, were 0.5 eV too low on average. About a fifth of the library was added after this comparison: most of its magnets, ordered alloys and semimetals, every crystal of over 24 atoms, and those with Pr, Nd or a noble gas. Eleven electron barriers with those metals, seven of them Cr's, were then 0.77 eV off, or 0.43 without Cr on BN, which was 2.2 eV too low. Three more were stopped unfinished.", "properties": {"electron barrier": {"bar": "missed, with an error in a change of substrate of 0.63 eV, against a bar of 0.40 and 1.31 for predicting no change", "least_change_taken_as_resolved": "0.65 eV"}, "hole barrier": {"bar": "missed, with an error in a change of substrate of 0.80 eV, against a bar of 0.40 and 1.71 for predicting no change", "least_change_taken_as_resolved": "0.8 eV"}}, "failed": {"a barrier's change between two metals on one substrate": "an error of 0.44 eV, against a bar of 0.40 and 0.38 for predicting no change", "work of separation": "an error in a change of 1.04 J/m², against a bar of 0.45 and 0.54 for predicting no change"}}, "known_limit": "Against measurements of liquid metals on crystals with a gap, this method's works of separation did worse than predicting no change. They are those of ideal, clean faces, and can be many times the measured ones, above all on diamond, SiC and nitrides.", "warnings": ["Nothing tests how far the two crystals would react in time, or whether this interface could be grown. Other faces, endings or oxygen contents can give very different values."], "caution": "Some of these results are doubtful; see the notes after them.", "substrate": {"formula": "CsHgF3", "space_group": "Pm-3m", "lattice_lengths_A": [4.573, 4.573, 4.573], "face": "(100)", "cells_in_the_ending": 1, "outer_planes_before_relaxing": "HgF₂, CsF at 2.3 Å", "on_the_relaxed_bare_face": "each element's outermost atom lies at a depth of 0.0 Å for Hg, 0.0 Å for F and 2.4 Å for Cs", "hse06_gap_eV": 2.33, "r2scan_rvv10_gap_without_spin_orbit_coupling_eV": 1.19, "spin_orbit_coupling_included": true, "bare_ionisation_energy_eV": 6.81, "bare_electron_affinity_eV": 4.48}, "film": {"formula": "RuO2", "space_group": "P4_2/mnm", "lattice_lengths_A": [4.469, 4.469, 3.11], "face": "(110)", "cells_in_the_ending": 1, "outer_planes_before_relaxing": "O, Ru₂O₂ at 1.2 Å, O at 2.5 Å", "on_the_relaxed_bare_face": "each element's outermost atom lies at a depth of 0.0 Å for O and 1.0 Å for Ru", "note": "The lattice lengths are the unstrained crystal's, and the bare levels the strained film's.", "bare_work_function_eV": 5.56}, "fit": "2 cells of RuO₂(110) on 2 of CsHgF₃(100), with [1-10] along [011], in 41.8 Å² and 98 atoms; the film is strained by +4.0% and +2.3% in the plane and −1.4% along its normal", "values": {"electron_barrier_eV": 0.24, "hole_barrier_eV": 2.1, "work_of_separation_J_per_m2": 1.25, "shortest_distance_across_A": 2.04, "interface_dipole_eV": 0.84}, "standard_errors": {"electron_barrier_eV": 0.2, "hole_barrier_eV": 0.2, "interface_dipole_eV": 0.2}, "definitions": {"electron_barrier_eV": "The substrate's conduction edge less the Fermi level.", "hole_barrier_eV": "The Fermi level less the substrate's valence edge.", "work_of_separation_J_per_m2": "The energy to part the interface into two relaxed slabs, with the film still strained.", "shortest_distance_across_A": "The shortest distance between an atom of the substrate and one of the film.", "interface_dipole_eV": "How far joining raises the film's levels against the substrate's, from where a common vacuum level puts them.", "standard_errors": "Rough allowances for tied endings, a field in a slab, charge in r²SCAN's bands or a semimetal's gap on the k-mesh. They aren't statistical, and leave out the method's own error."}, "search": ["the learned potential PET-MAD, with D3's dispersion, relaxed 32 placings of 2 pairs of endings, and has a work of separation of 1.13 J/m² for this one", "CsHgF₃ ends, before relaxing and in one cell of its face, in HgF₂, CsF at 2.3 Å", "RuO₂ ends, before relaxing and in one cell of its face, in O, Ru₂O₂ at 1.2 Å, O at 2.5 Å"], "other_endings": ["in the same DFT with CsHgF₃ ending in CsF, HgF₂ at 2.3 Å, which ranks 0.99 J/m² behind: electron barrier 1.52 eV, hole barrier 0.81 eV, dipole +0.40 eV and work of separation 0.34 J/m², with a bare ionisation energy of 5.97 eV for CsHgF₃ and O–F nearest across (its joined cell's furthest atom, of Cs, moved 0.32 Å)"], "bonding": "shortest distance across 2.04 Å (Ru–F, the film's atom first); contacts within 1.17 times their covalent radii and 0.7 Å of both atoms' shortest: Ru–F 4.8 per nm² at 2.04 Å, O–Hg 4.8 per nm² at 2.22 Å", "structure": {"cell_A": [[4.573, 4.573, 0.0], [-4.573, 4.573, 0.0], [0.0, 0.0, 48.0]], "symbols": "Cs F Hg F F Cs F Hg F F Cs F Hg F F Cs F Hg F F Cs F Hg F F Cs F Hg F F Cs F Hg F F Cs F Hg F F Cs F Hg F F Cs F Hg F F O Ru Ru O O O O Ru Ru O O O O Ru Ru O O O O Ru Ru O O O O Ru Ru O O O O Ru Ru O O O O Ru Ru O O O O Ru Ru O O O", "substrate_atoms": 50, "positions_from_the_learned_potential_A": [[4.57, 4.57, 7.22], [2.28, 2.29, 7.01], [2.28, 2.29, 9.25], [-0.0, 2.27, 9.3], [-2.29, 4.57, 9.31], [4.57, 4.57, 11.6], [-2.29, 6.86, 11.55], [2.29, 2.29, 13.83], [0.0, 2.29, 13.83], [-2.29, 4.57, 13.83], [0.0, 0.0, 16.12], [2.29, 2.29, 16.12], [2.29, 2.29, 18.4], [0.0, 2.29, 18.4], [-2.29, 4.57, 18.4], [0.0, 0.0, 20.69], [2.29, 2.29, 20.69], [2.29, 2.29, 22.98], [0.0, 2.29, 22.98], [-2.29, 4.57, 22.98], [-4.55, 4.59, 25.08], [-2.48, 6.64, 25.33], [-2.09, 7.03, 27.54], [-1.03, 3.49, 28.51], [-3.5, 5.61, 28.51], [-0.01, 4.57, 7.22], [2.28, 6.86, 7.01], [-2.29, 2.29, 9.25], [-0.0, 6.85, 9.3], [2.28, 4.57, 9.31], [-0.0, 4.57, 11.6], [2.28, 6.86, 11.55], [-2.29, 2.29, 13.83], [0.0, 6.86, 13.83], [2.29, 4.57, 13.83], [0.0, 4.57, 16.12], [-2.29, 2.29, 16.12], [-2.29, 2.29, 18.4], [0.0, 6.86, 18.4], [2.29, 4.57, 18.4], [0.0, 4.57, 20.69], [-2.29, 2.29, 20.69], [-2.29, 2.29, 22.98], [0.0, 6.86, 22.98], [2.29, 4.57, 22.98], [-0.02, 4.55, 25.08], [-2.07, 2.48, 25.33], [2.11, 6.66, 27.54], [0.01, 6.86, 26.8], [2.28, 4.56, 26.8], [-3.41, 5.7, 40.99], [-1.13, 7.98, 39.78], [-2.27, 4.55, 39.95], [-0.84, 5.98, 39.92], [0.88, 7.69, 39.92], [-3.41, 5.69, 38.68], [-1.13, 7.98, 37.92], [-3.41, 5.69, 36.76], [0.02, 6.83, 36.74], [-3.15, 3.67, 36.75], [-1.39, 5.42, 36.75], [-1.13, 7.98, 35.55], [-3.41, 5.69, 34.83], [-1.13, 7.98, 33.63], [-2.27, 4.55, 33.64], [-0.86, 5.96, 33.64], [0.89, 7.71, 33.64], [-3.41, 5.69, 32.44], [-1.13, 7.98, 31.72], [-3.42, 5.69, 30.55], [0.02, 6.84, 30.51], [-3.13, 3.68, 30.51], [-1.4, 5.42, 30.51], [-1.16, 7.95, 29.38], [-1.13, 3.41, 40.99], [1.16, 5.69, 39.78], [0.02, 2.27, 39.95], [1.45, 3.69, 39.92], [3.16, 5.4, 39.92], [-1.13, 3.4, 38.68], [1.16, 5.69, 37.92], [-1.13, 3.4, 36.76], [2.3, 4.55, 36.74], [-0.86, 1.38, 36.75], [0.89, 3.14, 36.75], [1.16, 5.69, 35.55], [-1.13, 3.41, 34.83], [1.16, 5.69, 33.63], [0.02, 2.26, 33.64], [1.43, 3.67, 33.64], [3.18, 5.43, 33.64], [-1.13, 3.41, 32.45], [1.16, 5.69, 31.72], [-1.11, 3.42, 30.55], [2.3, 4.55, 30.51], [-0.85, 1.4, 30.51], [0.89, 3.13, 30.51], [1.19, 5.73, 29.38]], "relaxed_positions_A": [[4.57, 4.57, 7.22], [2.28, 2.29, 7.01], [2.28, 2.29, 9.25], [-0.0, 2.27, 9.3], [-2.29, 4.57, 9.31], [4.57, 4.57, 11.6], [-2.29, 6.86, 11.55], [2.29, 2.29, 13.83], [0.0, 2.29, 13.83], [-2.29, 4.57, 13.83], [0.0, 0.0, 16.12], [2.29, 2.29, 16.12], [2.29, 2.29, 18.4], [0.0, 2.29, 18.4], [-2.29, 4.57, 18.4], [0.0, 0.0, 20.69], [2.29, 2.29, 20.69], [2.29, 2.29, 22.98], [0.0, 2.29, 22.98], [-2.29, 4.57, 22.98], [-4.54, 4.6, 25.1], [-2.48, 6.65, 25.3], [-2.09, 7.04, 27.53], [-1.02, 3.51, 28.47], [-3.52, 5.59, 28.47], [-0.01, 4.57, 7.22], [2.28, 6.86, 7.01], [-2.29, 2.29, 9.25], [-0.0, 6.85, 9.3], [2.28, 4.57, 9.31], [-0.0, 4.57, 11.6], [2.28, 6.86, 11.55], [-2.29, 2.29, 13.83], [0.0, 6.86, 13.83], [2.29, 4.57, 13.83], [0.0, 4.57, 16.12], [-2.29, 2.29, 16.12], [-2.29, 2.29, 18.4], [0.0, 6.86, 18.4], [2.29, 4.57, 18.4], [0.0, 4.57, 20.69], [-2.29, 2.29, 20.69], [-2.29, 2.29, 22.98], [0.0, 6.86, 22.98], [2.29, 4.57, 22.98], [-0.03, 4.54, 25.1], [-2.08, 2.48, 25.3], [2.1, 6.66, 27.53], [0.01, 6.86, 26.75], [2.29, 4.56, 26.75], [-3.41, 5.7, 40.94], [-1.13, 7.98, 39.73], [-2.27, 4.55, 39.9], [-0.84, 5.98, 39.87], [0.87, 7.69, 39.87], [-3.41, 5.69, 38.63], [-1.13, 7.98, 37.87], [-3.41, 5.69, 36.71], [0.02, 6.84, 36.69], [-3.15, 3.67, 36.7], [-1.4, 5.43, 36.69], [-1.13, 7.98, 35.5], [-3.41, 5.69, 34.77], [-1.12, 7.98, 33.58], [-2.27, 4.55, 33.58], [-0.87, 5.96, 33.58], [0.9, 7.72, 33.58], [-3.41, 5.7, 32.39], [-1.13, 7.98, 31.67], [-3.42, 5.68, 30.51], [0.02, 6.84, 30.47], [-3.14, 3.67, 30.47], [-1.4, 5.43, 30.47], [-1.17, 7.94, 29.33], [-1.13, 3.41, 40.94], [1.16, 5.69, 39.73], [0.02, 2.27, 39.9], [1.45, 3.69, 39.87], [3.16, 5.41, 39.87], [-1.13, 3.41, 38.63], [1.16, 5.7, 37.87], [-1.13, 3.41, 36.71], [2.3, 4.55, 36.69], [-0.86, 1.39, 36.7], [0.89, 3.14, 36.69], [1.16, 5.69, 35.5], [-1.13, 3.41, 34.77], [1.15, 5.69, 33.58], [0.02, 2.26, 33.58], [1.42, 3.67, 33.58], [3.18, 5.43, 33.58], [-1.13, 3.41, 32.39], [1.16, 5.69, 31.67], [-1.12, 3.42, 30.51], [2.3, 4.55, 30.47], [-0.87, 1.4, 30.47], [0.9, 3.14, 30.47], [1.2, 5.74, 29.33]], "largest_force_eV_per_A": 0.04}, "notes_on_the_results": {"warnings": ["The Fermi level has reached r²SCAN's own conduction band, whose carriers hold it back, so the barriers are less sure. The edges are read just behind the relaxed atoms.", "The joined cell has rearranged, moving an atom of F in CsHgF₃ by 1.8 Å, and another search could end elsewhere.", "The crystals have begun to react or mix, and the values include that. These atoms have lost at least half of their shortest bonds to their own crystal, and are bonded to the other: 2 F of CsHgF₃ (from Hg to Ru)."]}, "run_times": ["structure search with the learned potential PET-MAD and D3 (98 atoms): 287 s on 16 vCPUs (AMD EPYC).", "r²SCAN+rVV10 potentials and edges of a bulk crystal in our DFT code (5 atoms): 5 s on 16 vCPUs (AMD EPYC).", "HSE06 band edges of a bulk crystal in our DFT code (5 atoms): 5 s on 16 vCPUs (AMD EPYC).", "r²SCAN+rVV10 relaxation of a slab in our DFT code, 5 runs (48 to 98 atoms): 62 to 1,434 s each on 16 vCPUs (AMD EPYC, Intel Xeon).", "r²SCAN+rVV10 single point of a slab in our DFT code, 5 runs (48 to 98 atoms): 65 to 583 s each on 16 vCPUs (AMD EPYC, Intel Xeon)."]}